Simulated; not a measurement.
{"material": "I4/mcm Zr₂Si(001) on Pnma SrCaSi(100)", "family": "metals on semiconductors and insulators", "design": {"substrate": "SrCaSi", "film": "Zr2Si", "fit": 1}, "method": "One abrupt interface between two stoichiometric slabs in vacuum, at 0 K, with the film strained to the substrate. Indices are on the axes of each space group's standard setting. Each crystal was relaxed beforehand in r²SCAN+rVV10 in VASP. The learned potential PET-MAD ranked its faces and endings, and with D3 chose the arrangement, and but for magnetic metals and some other magnets set the film's thinning and inner displacements and each slab's far face, which DFT holds as they are. r²SCAN+rVV10 in our DFT code (PAW, 480 eV, dipole correction) relaxed up to 6 Å on each side of the interface, and the same atoms of each slab alone, for up to three pairs of endings. The values are those of the pair with the highest work of separation less the cost of its two cuts, which is the potential's less what the bare slabs gain in DFT. Band edges are those of the unstrained bulk crystals in HSE06, plus any spin–orbit shift from r²SCAN in VASP, lined up by the atoms' potentials in each slab's middle, and followed to the interface along any field there.", "check_against_measurements": {"summary": "The barriers were compared with published measurements on 249 pairs, whatever face was measured and with a pair's two barriers related by its measured gap, and were 0.45 eV off for electrons and 0.53 for holes (root mean square), with the largest misses on wide gaps. Their differences between two substrates under one metal beat predicting none, though for electrons only narrowly without the gaps of over 5 eV, but those between two metals on one substrate didn't: they were 0.44 eV off against 0.38, though 70% of those measured at 0.2 eV or more had the right sign. The works were compared with those of 62 pairs, mostly from liquid drops on ceramics or glass and then raised by 28% (the median by which the solid metals' calculated surface energies exceed their liquids' measured surface tensions), and were 0.76 J/m² too high on average, most of all on nitrides, SiC and diamond, and their differences were worse than predicting none (1.04 against 0.54 J/m²). The dipole is unchecked. Where two metals' barriers were calculated to differ by 0.65 eV or more, the measured difference was typically a third of that, so a ranking of metals is the calculation's, and may not hold in real contacts. The 25 electron barriers that were calculated at 0.6 eV or less, with 1.5 eV or more for holes, were 0.5 eV too low on average. About a fifth of the library was added after this comparison: most of its magnets, ordered alloys and semimetals, every crystal of over 24 atoms, and those with Pr, Nd or a noble gas. Eleven electron barriers with those metals, seven of them Cr's, were then 0.77 eV off, or 0.43 without Cr on BN, which was 2.2 eV too low. Three more were stopped unfinished.", "properties": {"electron barrier": {"bar": "missed, with an error in a change of substrate of 0.63 eV, against a bar of 0.40 and 1.31 for predicting no change", "least_change_taken_as_resolved": "0.65 eV"}, "hole barrier": {"bar": "missed, with an error in a change of substrate of 0.80 eV, against a bar of 0.40 and 1.71 for predicting no change", "least_change_taken_as_resolved": "0.8 eV"}}, "failed": {"a barrier's change between two metals on one substrate": "an error of 0.44 eV, against a bar of 0.40 and 0.38 for predicting no change", "work of separation": "an error in a change of 1.04 J/m², against a bar of 0.45 and 0.54 for predicting no change"}}, "known_limit": "Against measurements of liquid metals on crystals with a gap, this method's works of separation did worse than predicting no change. They are those of ideal, clean faces, and can be many times the measured ones, above all on diamond, SiC and nitrides.", "warnings": ["Nothing tests how far the two crystals would react in time, or whether this interface could be grown. Other faces, endings or oxygen contents can give very different values."], "caution": "Some of these results are doubtful; see the notes after them.", "substrate": {"formula": "SrCaSi", "space_group": "Pnma", "lattice_lengths_A": [8.066, 4.911, 9.105], "face": "(100)", "cells_in_the_ending": 1, "outer_planes_before_relaxing": "Sr, Ca at 1.0 Å, Si₂ at 1.8 Å, Ca at 2.7 Å", "on_the_relaxed_bare_face": "each element's outermost atom lies at a depth of 0.0 Å for Sr, 0.6 Å for Ca and 1.3 Å for Si", "hse06_gap_eV": 0.84, "r2scan_rvv10_gap_without_spin_orbit_coupling_eV": 0.67, "spin_orbit_coupling_included": true, "bare_ionisation_energy_eV": 2.45, "bare_electron_affinity_eV": 1.61}, "film": {"formula": "Zr2Si", "space_group": "I4/mcm", "lattice_lengths_A": [6.619, 6.619, 5.284], "face": "(001)", "cells_in_the_ending": 1, "outer_planes_before_relaxing": "Zr₄, Si₂ at 1.3 Å, Zr₄ at 2.6 Å", "on_the_relaxed_bare_face": "each element's outermost atom lies at a depth of 0.0 Å for Zr and 1.2 Å for Si", "note": "The lattice lengths are the unstrained crystal's, and the bare levels the strained film's.", "bare_work_function_eV": 4.03}, "fit": "2 cells of Zr₂Si(001) on 2 of SrCaSi(100), with [1-10] along [001], in 89.4 Å² and 132 atoms; the film is strained by +4.9% and −2.7% in the plane and −0.4% along its normal", "values": {"electron_barrier_eV": -0.15, "hole_barrier_eV": 0.99, "work_of_separation_J_per_m2": 1.41, "shortest_distance_across_A": 2.85, "interface_dipole_eV": 2.57}, "standard_errors": {"electron_barrier_eV": 0.2, "hole_barrier_eV": 0.2, "interface_dipole_eV": 0.2}, "definitions": {"electron_barrier_eV": "The substrate's conduction edge less the Fermi level.", "hole_barrier_eV": "The Fermi level less the substrate's valence edge.", "work_of_separation_J_per_m2": "The energy to part the interface into two relaxed slabs, with the film still strained.", "shortest_distance_across_A": "The shortest distance between an atom of the substrate and one of the film.", "interface_dipole_eV": "How far joining raises the film's levels against the substrate's, from where a common vacuum level puts them.", "standard_errors": "Rough allowances for tied endings, a field in a slab, charge in r²SCAN's bands or a semimetal's gap on the k-mesh. They aren't statistical, and leave out the method's own error."}, "search": ["the learned potential PET-MAD, with D3's dispersion, relaxed 30 placings of 3 pairs of endings, and has a work of separation of 1.51 J/m² for this one", "SrCaSi ends, before relaxing and in one cell of its face, in Sr, Ca at 1.0 Å, Si₂ at 1.8 Å, Ca at 2.7 Å", "Zr₂Si ends, before relaxing and in one cell of its face, in Zr₄, Si₂ at 1.3 Å, Zr₄ at 2.6 Å"], "other_endings": ["in the same DFT with Zr₂Si ending in Si₂, Zr₄ at 1.3 Å, Si₂ at 2.6 Å, which ranks 0.19 J/m² behind: electron barrier 0.62 eV, hole barrier 0.22 eV, dipole +2.57 eV and work of separation 1.22 J/m², with a bare work function of 4.80 eV for Zr₂Si and Si–Si nearest across (its joined cell's furthest atom, of Ca, moved 0.51 Å)", "in the same DFT with Zr₂Si ending in Si, Zr₄ at 1.3 Å, Si₂ at 2.6 Å (the cut goes through a plane of Si₂, and leaves it partly filled, with Si), which ranks 0.36 J/m² behind: electron barrier 0.59 eV, hole barrier 0.26 eV, dipole +2.09 eV and work of separation 1.00 J/m², with a bare work function of 4.28 eV for Zr₂Si and Si–Si nearest across (its joined cell's furthest atom, of Ca, moved 0.48 Å)"], "bonding": "shortest distance across 2.85 Å (Zr–Si, the film's atom first); contacts within 1.17 times their covalent radii and 0.7 Å of both atoms' shortest: Zr–Si 6.7 per nm² at 2.85–3.28 Å, Zr–Sr 8.9 per nm² at 2.94–3.56 Å, Zr–Ca 12.3 per nm² at 3.22–3.98 Å, Si–Sr 2.2 per nm² at 3.23–3.24 Å", "structure": {"cell_A": [[0.0, 9.105, 0.0], [-9.822, 0.0, 0.0], [0.0, 0.0, 50.4]], "symbols": "Sr Ca Si Si Ca Sr Sr Ca Si Si Ca Sr Sr Ca Si Si Ca Sr Sr Ca Si Si Ca Sr Sr Ca Si Si Ca Sr Sr Ca Si Si Ca Sr Sr Ca Si Si Ca Sr Sr Ca Si Si Ca Sr Sr Ca Si Si Ca Sr Sr Ca Si Si Ca Sr Sr Ca Si Si Ca Sr Sr Ca Si Si Ca Sr Si Si Zr Zr Zr Zr Si Si Zr Zr Zr Zr Si Si Zr Zr Zr Zr Si Si Zr Zr Zr Zr Si Si Zr Zr Zr Zr Si Si Zr Zr Zr Zr Si Si Zr Zr Zr Zr Si Si Zr Zr Zr Zr Si Si Zr Zr Zr Zr Si Si Zr Zr Zr Zr", "substrate_atoms": 72, "positions_from_the_learned_potential_A": [[-3.68, 7.4, 7.11], [-3.69, 3.65, 7.74], [-1.23, 5.57, 8.36], [-3.69, 0.95, 8.93], [-1.23, 8.55, 9.51], [-1.23, 2.92, 10.47], [-3.68, 6.2, 10.84], [-3.68, 0.66, 11.92], [-1.23, 8.14, 12.55], [-3.68, 3.59, 12.83], [-1.23, 5.23, 13.52], [-1.23, 1.63, 14.53], [-3.68, 7.47, 14.88], [-3.68, 3.88, 15.9], [-1.23, 5.52, 16.59], [-3.68, 0.97, 16.86], [-1.23, 8.43, 17.55], [-1.23, 2.92, 18.57], [-3.68, 6.19, 18.91], [-3.68, 0.67, 19.93], [-1.23, 8.14, 20.62], [-3.68, 3.59, 20.89], [-1.23, 5.23, 21.58], [-1.23, 1.63, 22.6], [-3.68, 7.47, 22.95], [-3.68, 3.88, 23.97], [-1.23, 5.52, 24.65], [-3.68, 0.97, 24.93], [-1.23, 8.41, 25.64], [-1.12, 2.88, 26.43], [-3.69, 6.14, 27.05], [-3.69, 0.55, 27.88], [-1.37, 8.15, 28.72], [-3.69, 4.0, 29.48], [-1.02, 5.46, 29.55], [-1.28, 1.92, 29.74], [-8.59, 7.4, 7.11], [-8.6, 3.65, 7.74], [-6.14, 5.57, 8.36], [-8.6, 0.95, 8.93], [-6.14, 8.55, 9.51], [-6.14, 2.92, 10.47], [-8.59, 6.2, 10.84], [-8.59, 0.66, 11.92], [-6.14, 8.14, 12.55], [-8.59, 3.59, 12.83], [-6.14, 5.23, 13.52], [-6.14, 1.63, 14.53], [-8.59, 7.47, 14.88], [-8.59, 3.88, 15.9], [-6.14, 5.52, 16.59], [-8.59, 0.97, 16.86], [-6.14, 8.43, 17.55], [-6.14, 2.92, 18.57], [-8.59, 6.19, 18.91], [-8.59, 0.67, 19.93], [-6.14, 8.14, 20.62], [-8.59, 3.59, 20.89], [-6.14, 5.23, 21.58], [-6.14, 1.63, 22.6], [-8.59, 7.47, 22.95], [-8.59, 3.88, 23.97], [-6.14, 5.52, 24.65], [-8.59, 0.97, 24.93], [-6.14, 8.41, 25.64], [-6.24, 2.88, 26.43], [-8.6, 6.07, 26.87], [-8.6, 0.37, 28.23], [-6.01, 8.15, 28.71], [-8.6, 3.54, 28.99], [-6.35, 5.47, 29.54], [-6.08, 1.92, 29.74], [-6.14, 5.89, 43.29], [-1.23, 5.89, 43.29], [-0.36, 8.16, 42.19], [-2.1, 3.61, 42.19], [-3.69, 6.62, 42.21], [-8.6, 5.16, 42.21], [-1.23, 5.89, 40.85], [-6.14, 5.89, 40.85], [-0.28, 3.61, 39.58], [-2.18, 8.16, 39.58], [-8.6, 6.7, 39.59], [-3.68, 5.07, 39.59], [-6.14, 5.89, 38.26], [-1.23, 5.89, 38.25], [-0.29, 8.17, 36.94], [-2.17, 3.61, 36.94], [-3.69, 6.7, 36.94], [-8.59, 5.08, 36.94], [-1.22, 5.9, 35.64], [-6.15, 5.9, 35.63], [-0.3, 3.62, 34.31], [-2.16, 8.15, 34.27], [-8.6, 6.7, 34.25], [-3.68, 5.15, 34.32], [-6.15, 5.93, 32.91], [-1.22, 5.93, 32.9], [-0.35, 8.17, 31.57], [-2.3, 3.65, 31.96], [-3.69, 6.61, 31.6], [-8.59, 5.03, 31.81], [-1.23, 1.34, 43.29], [-6.14, 1.34, 43.29], [-5.27, 3.61, 42.19], [-7.01, 8.16, 42.19], [-8.6, 2.07, 42.21], [-3.69, 0.61, 42.21], [-6.14, 1.34, 40.85], [-1.23, 1.34, 40.85], [-5.19, 8.16, 39.58], [-7.09, 3.61, 39.58], [-3.69, 2.15, 39.59], [-8.59, 0.52, 39.59], [-1.23, 1.34, 38.26], [-6.14, 1.34, 38.25], [-5.2, 3.62, 36.94], [-7.08, 8.16, 36.94], [-8.6, 2.15, 36.94], [-3.68, 0.52, 36.94], [-6.15, 1.32, 35.63], [-1.22, 1.32, 35.63], [-5.21, 8.15, 34.27], [-7.07, 3.62, 34.31], [-3.69, 2.1, 34.35], [-8.59, 0.51, 34.27], [-1.22, 1.3, 32.95], [-6.15, 1.3, 32.95], [-5.09, 3.65, 31.96], [-7.03, 8.17, 31.57], [-8.59, 2.13, 31.83], [-3.68, 0.49, 31.84]], "relaxed_positions_A": [[-3.68, 7.4, 7.11], [-3.69, 3.65, 7.74], [-1.23, 5.57, 8.36], [-3.69, 0.95, 8.93], [-1.23, 8.55, 9.51], [-1.23, 2.92, 10.47], [-3.68, 6.2, 10.84], [-3.68, 0.66, 11.92], [-1.23, 8.14, 12.55], [-3.68, 3.59, 12.83], [-1.23, 5.23, 13.52], [-1.23, 1.63, 14.53], [-3.68, 7.47, 14.88], [-3.68, 3.88, 15.9], [-1.23, 5.52, 16.59], [-3.68, 0.97, 16.86], [-1.23, 8.43, 17.55], [-1.23, 2.92, 18.57], [-3.68, 6.19, 18.91], [-3.68, 0.67, 19.93], [-1.23, 8.14, 20.62], [-3.68, 3.59, 20.89], [-1.23, 5.23, 21.58], [-1.23, 1.63, 22.6], [-3.68, 7.47, 22.95], [-3.68, 3.88, 23.97], [-1.23, 5.52, 24.65], [-3.68, 0.97, 24.93], [-1.22, 8.41, 25.7], [-1.08, 2.87, 26.46], [-3.68, 6.13, 27.12], [-3.68, 0.6, 27.89], [-1.39, 8.17, 28.72], [-3.68, 4.02, 29.53], [-0.99, 5.48, 29.59], [-1.29, 1.92, 29.82], [-8.59, 7.4, 7.11], [-8.6, 3.65, 7.74], [-6.14, 5.57, 8.36], [-8.6, 0.95, 8.93], [-6.14, 8.55, 9.51], [-6.14, 2.92, 10.47], [-8.59, 6.2, 10.84], [-8.59, 0.66, 11.92], [-6.14, 8.14, 12.55], [-8.59, 3.59, 12.83], [-6.14, 5.23, 13.52], [-6.14, 1.63, 14.53], [-8.59, 7.47, 14.88], [-8.59, 3.88, 15.9], [-6.14, 5.52, 16.59], [-8.59, 0.97, 16.86], [-6.14, 8.43, 17.55], [-6.14, 2.92, 18.57], [-8.59, 6.19, 18.91], [-8.59, 0.67, 19.93], [-6.14, 8.14, 20.62], [-8.59, 3.59, 20.89], [-6.14, 5.23, 21.58], [-6.14, 1.63, 22.6], [-8.59, 7.47, 22.95], [-8.59, 3.88, 23.97], [-6.14, 5.52, 24.65], [-8.59, 0.97, 24.93], [-6.15, 8.41, 25.7], [-6.29, 2.87, 26.46], [-8.6, 6.11, 26.97], [-8.6, 0.34, 28.38], [-5.98, 8.17, 28.72], [-8.59, 3.54, 28.96], [-6.38, 5.48, 29.58], [-6.08, 1.92, 29.82], [-6.14, 5.86, 43.36], [-1.23, 5.86, 43.36], [-0.36, 8.14, 42.26], [-2.1, 3.59, 42.26], [-3.69, 6.59, 42.28], [-8.6, 5.14, 42.28], [-1.23, 5.86, 40.92], [-6.14, 5.86, 40.92], [-0.28, 3.59, 39.65], [-2.18, 8.14, 39.65], [-8.6, 6.68, 39.66], [-3.68, 5.05, 39.66], [-6.14, 5.86, 38.33], [-1.23, 5.86, 38.32], [-0.29, 8.14, 37.01], [-2.17, 3.58, 37.01], [-3.69, 6.68, 37.01], [-8.59, 5.05, 37.01], [-1.22, 5.88, 35.7], [-6.14, 5.88, 35.7], [-0.31, 3.59, 34.37], [-2.15, 8.13, 34.32], [-8.6, 6.68, 34.34], [-3.68, 5.1, 34.41], [-6.15, 5.9, 33.0], [-1.21, 5.9, 32.99], [-0.29, 8.14, 31.66], [-2.28, 3.64, 31.99], [-3.69, 6.57, 31.73], [-8.59, 5.0, 31.87], [-1.23, 1.31, 43.36], [-6.14, 1.31, 43.36], [-5.27, 3.59, 42.26], [-7.01, 8.14, 42.26], [-8.6, 2.04, 42.28], [-3.69, 0.58, 42.28], [-6.14, 1.31, 40.92], [-1.23, 1.31, 40.92], [-5.19, 8.14, 39.65], [-7.09, 3.59, 39.65], [-3.69, 2.12, 39.66], [-8.59, 0.5, 39.66], [-1.23, 1.31, 38.33], [-6.14, 1.31, 38.32], [-5.2, 3.59, 37.01], [-7.08, 8.13, 37.01], [-8.6, 2.12, 37.01], [-3.68, 0.5, 37.01], [-6.14, 1.3, 35.71], [-1.23, 1.3, 35.7], [-5.22, 8.13, 34.32], [-7.06, 3.58, 34.37], [-3.68, 2.07, 34.39], [-8.6, 0.48, 34.36], [-1.24, 1.27, 32.99], [-6.13, 1.27, 32.99], [-5.09, 3.65, 31.99], [-7.08, 8.14, 31.66], [-8.59, 2.09, 31.91], [-3.68, 0.39, 31.86]], "largest_force_eV_per_A": 0.045}, "notes_on_the_results": {"warnings": ["The Fermi level has reached r²SCAN's own conduction band, whose carriers hold it back, so the barriers are less sure. The edges are read just behind the relaxed atoms.", "A negative barrier's size isn't reliable, since the edges were corrected after the charge had settled, and the k-mesh misses the band's extremum. It means that there is little or no barrier, and that the other is about the gap."]}, "run_times": ["structure search with the learned potential PET-MAD and D3 (132 atoms): 139 s on 16 vCPUs (Intel Xeon).", "r²SCAN+rVV10 potentials and edges of a bulk crystal in our DFT code (12 atoms): 6 s on 16 vCPUs (AMD EPYC).", "HSE06 band edges of a bulk crystal in our DFT code (12 atoms): 9 s on 16 vCPUs (AMD EPYC).", "r²SCAN+rVV10 relaxation of a slab in our DFT code, 7 runs (60 to 132 atoms): 46 to 609 s each on 16 vCPUs (AMD EPYC, Intel Xeon).", "r²SCAN+rVV10 single point of a slab in our DFT code, 7 runs (60 to 132 atoms): 52 to 484 s each on 16 vCPUs (AMD EPYC, Intel Xeon)."]}